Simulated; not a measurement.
{"formula": "Ba7Ti2Ta4O21", "space_group": "R-3m", "property": "phonon spectrum", "method": {"name": "harmonic phonons by finite displacements in r²SCAN", "program": "The DFT code for the forces and phonopy 4.13 for the interpolation, with our own scripts for the force constants and sums", "known_error": "In our tests of r²SCAN on insulators without moments, the highest optical frequency at Γ, without any longitudinal shift, was typically 1.3% from the measured one (91 crystals) and the entropy at 298 K 1.2% (62), with nine in ten within about 6 and 4%, but one soft polar mode was 30% too low."}, "notes": ["The force constants are from frozen waves at 4 distinct wavevectors, on a superlattice that is at least 11 Å across.", "The LO–TO splitting is from Born charges and ε∞ found by perturbation theory with r²SCAN.", "The optical frequencies at Γ are without the shift of the longitudinal modes.", "The sums over the modes are given whether or not the crystal survives to each temperature, and leave out anharmonicity and thermal expansion.", "An instability between the calculated wavevectors could be missed, as could a weak one to a uniform strain.", "The Debye temperature is that of a Debye spectrum with the same mean frequency, and can lie far from the usual one, which rests on the sound waves.", "The dispersion's lines are in the reciprocal axes of the conventional cell, and run from Γ up to the wave that doubles the primitive cell. A point with * is interpolated, which is least sure for the lowest branches, and can make a real mode imaginary. At ζ = 0 the longitudinal modes have their shift for that direction. Only the lowest and the highest modes are listed, and … stands for the rest.", "Wavevectors q are in the reciprocal axes of the conventional cell.", "The values leave out spin–orbit coupling.", "The remaining notes are on the crystal's structure and ground state.", "In a wide-gap oxide of Ti, V, Nb, Ta, Mo or W, the gap in r²SCAN is typically 0 to 15% below the measured edge of absorption, by our tests."], "values": {"has_imaginary_modes": false, "highest_frequency_cm-1": 867, "optical_frequencies_at_gamma_cm-1": [47, 47, 55, 55, 89, 91, 91, 92, 97, 97, 97, 107, 111, 111, 111, 113, 117, 119, 119, 123, 137, 138, 139, 139, 140, 140, 142, 142, 151, 153, 153, 160, 160, 173, 173, 175, 178, 178, 196, 199, 199, 212, 220, 220, 221, 221, 245, 265, 272, 277, 277, 281, 284, 284, 284, 297, 297, 305, 305, 314, 314, 324, 339, 339, 362, 362, 391, 391, 402, 402, 422, 423, 423, 427, 430, 440, 452, 465, 504, 504, 520, 520, 525, 525, 570, 573, 573, 576, 576, 689, 689, 696, 696, 735, 744, 780, 811, 861, 863], "highest_longitudinal_frequency_at_gamma_cm-1": 867, "frequencies_at_zone_boundary_cm-1": {"q = (0, 0, 3/2)": [24, 24, 28, 28, 46, 63, 69, 69, 80, 80, 95, 99, 104, 104, 110, 110, 110, 115, 116, 119, 119, 124, 128, 139, 139, 140, 140, 140, 142, 142, 142, 152, 155, 155, 159, 159, 173, 173, 174, 178, 178, 196, 200, 200, 213, 214, 214, 226, 226, 245, 265, 277, 277, 279, 280, 281, 281, 284, 302, 302, 303, 303, 325, 325, 325, 325, 368, 368, 388, 388, 404, 404, 421, 423, 423, 424, 427, 438, 439, 460, 465, 504, 504, 520, 520, 524, 524, 574, 574, 576, 576, 684, 689, 689, 696, 696, 736, 752, 781, 810, 861, 867], "q = (1/2, 0, 1/2)": [66, 70, 73, 74, 84, 84, 87, 89, 90, 94, 97, 98, 101, 101, 103, 104, 106, 107, 118, 120, 127, 132, 133, 134, 139, 139, 142, 152, 153, 156, 159, 162, 166, 170, 180, 185, 199, 199, 200, 206, 214, 216, 234, 236, 236, 238, 249, 261, 265, 268, 269, 274, 279, 290, 298, 301, 310, 316, 317, 322, 328, 329, 348, 348, 349, 353, 353, 357, 358, 368, 379, 381, 381, 403, 414, 423, 437, 440, 447, 454, 461, 470, 486, 500, 510, 523, 543, 552, 577, 583, 616, 618, 689, 696, 743, 749, 756, 771, 783, 786, 850, 850], "q = (0, 1/2, 1)": [66, 70, 73, 74, 84, 86, 86, 87, 90, 94, 95, 99, 100, 101, 104, 104, 106, 107, 118, 120, 125, 129, 135, 135, 137, 140, 146, 150, 153, 157, 157, 165, 167, 171, 179, 184, 196, 197, 201, 210, 215, 217, 234, 235, 236, 236, 247, 260, 265, 268, 271, 277, 278, 288, 300, 302, 305, 316, 319, 320, 336, 336, 337, 344, 348, 351, 352, 355, 368, 371, 376, 379, 381, 404, 416, 420, 439, 443, 445, 453, 461, 469, 486, 501, 511, 523, 543, 552, 577, 583, 613, 621, 689, 696, 746, 746, 758, 770, 784, 785, 850, 850]}, "dispersion_cm-1": {"(ζ, 0, 0)": {"ζ = 0": [0, 0, 0, 47, 54, 55, 55, 89, 91, 92, 92, 97, 97, 97, 107, 111, 111, 111, 113, 117, "…", 764, 780, 811, 861, 863], "ζ = 3/4*": [42, 46, 60, 62, 69, 77, 83, 87, 90, 96, 98, 98, 102, 106, 106, "…", 776, 779, 800, 857, 858], "ζ = 3/2": [66, 70, 73, 74, 84, 86, 86, 87, 90, 94, 95, 99, 100, 101, 104, "…", 770, 784, 785, 850, 850]}, "(ζ, ζ, 0)": {"ζ = 0": [0, 0, 0, 47, 54, 55, 55, 89, 91, 92, 92, 97, 97, 97, 107, 111, 111, 111, 113, 117, "…", 764, 780, 811, 861, 863], "ζ = 1/3*": [66, 73, 73, 86, 88, 89, 89, 91, 92, 93, 94, 97, 98, 100, 103, "…", 762, 769, 769, 774, 774, 846, 848], "ζ = 1/2": [66, 70, 73, 74, 84, 86, 86, 87, 90, 94, 95, 99, 100, 101, 104, "…", 770, 784, 785, 850, 850]}, "(0, 0, ζ)": {"ζ = 0": [0, 0, 0, 47, 47, 55, 55, 91, 91, 92, 97, 97, 97, 103, 107, 111, 111, 112, 113, 117, 119, 119, 123, "…", 754, 780, 811, 861, 867], "ζ = 3/4*": [13, 13, 27, 38, 38, 63, 63, 79, 86, 86, 96, 99, 102, 102, 109, 110, 110, 114, 116, 119, 119, 122, "…", 753, 781, 810, 861, 867], "ζ = 3/2": [24, 24, 28, 28, 46, 63, 69, 69, 80, 80, 95, 99, 104, 104, 110, 110, 110, 115, 116, 119, 119, 124, 128, "…", 752, 781, 810, 861, 867]}}, "density_of_states": {"bin_width_cm-1": 50, "percent_of_modes": [1, 11, 17, 9, 7, 9, 9, 6, 7, 4, 3, 4, 2, 2, 2, 4, 1, 1]}, "mean_frequency_cm-1": 314, "mean_frequency_by_element_cm-1": {"Ba": 112, "Ti": 323, "Ta": 179, "O": 407}, "debye_temperature_of_the_mean_frequency_K": 603, "widest_gap_cm-1": 35, "branch_groups": [{"branches": 100, "range_cm-1": [0, 811], "kinetic_energy_percent": {"O": 61, "Ba": 21, "Ta": 12}}, {"branches": 2, "range_cm-1": [846, 867], "kinetic_energy_percent": {"O": 96}}], "zero_point_energy_meV_per_atom": 58.5, "vibrational_free_energy_meV_per_atom": {"50 K": 58, "100 K": 56, "200 K": 44, "298 K": 24, "600 K": -75, "1000 K": -262}, "vibrational_entropy_J_per_K_mol_atoms": {"50 K": 1.9, "100 K": 6.7, "200 K": 15.9, "298 K": 23.2, "600 K": 38.6, "1000 K": 50.8}, "isochoric_heat_capacity_J_per_K_mol_atoms": {"50 K": 4.2, "100 K": 9.9, "200 K": 16.7, "298 K": 20.0, "600 K": 23.4, "1000 K": 24.4}, "isochoric_specific_heat_at_298_K_J_per_g_K": 0.322, "mean_on_site_force_constant_N_per_m": {"Ba": 118, "Ti": 365, "Ta": 549, "O": 191}, "rms_displacement_along_one_axis_at_298_K_Å": {"Ba": 0.079, "Ti": 0.064, "Ta": 0.06, "O": 0.086}, "rms_displacement_along_one_axis_at_0_K_Å": {"Ba": 0.035, "Ti": 0.038, "Ta": 0.027, "O": 0.058}, "rms_displacement_by_axis_at_298_K_Å": {"Ba": {"c": 0.079, "perpendicular to c": 0.079}, "Ti": {"c": 0.061, "perpendicular to c": 0.065}, "Ta": {"c": 0.058, "perpendicular to c": 0.061}, "O": {"c": 0.085, "perpendicular to c": 0.087}}}, "structure": {"cell": {"a": 5.767, "c": 49.67}, "sites": [["Ba", "3a", 0, 0, 0], ["Ba", "6c", 0, 0, 0.1503], ["Ba", "6c", 0, 0, 0.2357], ["Ba", "6c", 0, 0, 0.3818], ["Ti", "6c", 0, 0, 0.0747], ["Ta", "6c", 0, 0, 0.3081], ["Ta", "6c", 0, 0, 0.4553], ["O", "9e", 0.5, 0, 0], ["O", "18h", 0.1634, 0.8366, 0.0924], ["O", "18h", 0.1637, 0.8363, 0.4726], ["O", "18h", 0.1643, 0.8357, 0.7127]], "relaxed_in": "r²SCAN", "starting_structure": "a guess, made by putting other elements into another crystal's structure, and relaxing or resizing it with learned potentials"}, "ground_state": {"method": "r²SCAN", "program": "dft", "energy_above_hull_meV_per_atom": 2, "magnetic_order": "none"}, "notes_on_the_results": {"notes": ["The zone's boundary is listed only where a wave doubles the cell. The softest mode there has 41% of its kinetic energy on Ba, 35% on Ta and 19% on O, and moves the atoms mostly perpendicular to c."]}, "run_times": {"this_property": ["r²SCAN single point, 108 runs: from 15 s (34 atoms, 128 k-points) to 2.1 min (68 atoms, 64 k-points) on 16 vCPUs, summing to 2.5 h.", "r²SCAN DFPT permittivity and Born charges with their ground state (34 atoms, 25 k-points, further k-points of its own for the field's response): 51 s on 16 vCPUs (AMD EPYC).", "phonopy, phonon spectrum and thermal properties from given force constants (34 atoms): 9 s on 4 vCPUs (AMD EPYC).", "phonopy, phonon density of states from given force constants (34 atoms): 4 s on 4 vCPUs (AMD EPYC).", "phonopy, phonon dispersion from given force constants (34 atoms): 2 s on 4 vCPUs (AMD EPYC).", "Together these used 40 vCPU-hours."]}}